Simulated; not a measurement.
{"material": "P6/mmm HfB₂(10-11) on F-43m BeS(110)", "family": "metals on semiconductors and insulators", "design": {"substrate": "BeS", "film": "HfB2", "fit": 1}, "method": "One abrupt interface between two stoichiometric slabs in vacuum, at 0 K, with the film strained to the substrate. Indices are on the axes of each space group's standard setting. Each crystal was relaxed beforehand in r²SCAN+rVV10 in VASP. The learned potential PET-MAD ranked its faces and endings, and with D3 chose the arrangement, and but for magnetic metals and some other magnets set the film's thinning and inner displacements and each slab's far face, which DFT holds as they are. r²SCAN+rVV10 in our DFT code (PAW, 480 eV, dipole correction) relaxed up to 6 Å on each side of the interface, and the same atoms of each slab alone, for up to three pairs of endings. The values are those of the pair with the highest work of separation less the cost of its two cuts, which is the potential's less what the bare slabs gain in DFT. Band edges are those of the unstrained bulk crystals in HSE06, plus any spin–orbit shift from r²SCAN in VASP, lined up by the atoms' potentials in each slab's middle, and followed to the interface along any field there.", "check_against_measurements": {"summary": "The barriers were compared with published measurements on 249 pairs, whatever face was measured and with a pair's two barriers related by its measured gap, and were 0.45 eV off for electrons and 0.53 for holes (root mean square), with the largest misses on wide gaps. Their differences between two substrates under one metal beat predicting none, though for electrons only narrowly without the gaps of over 5 eV, but those between two metals on one substrate didn't: they were 0.44 eV off against 0.38, though 70% of those measured at 0.2 eV or more had the right sign. The works were compared with those of 62 pairs, mostly from liquid drops on ceramics or glass and then raised by 28% (the median by which the solid metals' calculated surface energies exceed their liquids' measured surface tensions), and were 0.76 J/m² too high on average, most of all on nitrides, SiC and diamond, and their differences were worse than predicting none (1.04 against 0.54 J/m²). The dipole is unchecked. Where two metals' barriers were calculated to differ by 0.65 eV or more, the measured difference was typically a third of that, so a ranking of metals is the calculation's, and may not hold in real contacts. The 25 electron barriers that were calculated at 0.6 eV or less, with 1.5 eV or more for holes, were 0.5 eV too low on average. About a fifth of the library was added after this comparison: most of its magnets, ordered alloys and semimetals, every crystal of over 24 atoms, and those with Pr, Nd or a noble gas. Eleven electron barriers with those metals, seven of them Cr's, were then 0.77 eV off, or 0.43 without Cr on BN, which was 2.2 eV too low. Three more were stopped unfinished.", "properties": {"electron barrier": {"bar": "missed, with an error in a change of substrate of 0.63 eV, against a bar of 0.40 and 1.31 for predicting no change", "least_change_taken_as_resolved": "0.65 eV"}, "hole barrier": {"bar": "missed, with an error in a change of substrate of 0.80 eV, against a bar of 0.40 and 1.71 for predicting no change", "least_change_taken_as_resolved": "0.8 eV"}}, "failed": {"a barrier's change between two metals on one substrate": "an error of 0.44 eV, against a bar of 0.40 and 0.38 for predicting no change", "work of separation": "an error in a change of 1.04 J/m², against a bar of 0.45 and 0.54 for predicting no change"}}, "known_limit": "Against measurements of liquid metals on crystals with a gap, this method's works of separation did worse than predicting no change. They are those of ideal, clean faces, and can be many times the measured ones, above all on diamond, SiC and nitrides. Our DFT code often warns that a k-mesh, which is shifted off Γ, lacks the crystal's symmetry. For 107 bulk crystals with that warning, the HSE06 gaps were within 0.1 eV of VASP's. Its effect on the slabs is untested.", "warnings": ["Nothing tests how far the two crystals would react in time, or whether this interface could be grown. Other faces, endings or oxygen contents can give very different values."], "substrate": {"formula": "BeS", "space_group": "F-43m", "lattice_lengths_A": [4.865, 4.865, 4.865], "face": "(110)", "cells_in_the_ending": 1, "outer_planes_before_relaxing": "BeS, BeS at 1.7 Å", "on_the_relaxed_bare_face": "each element's outermost atom lies at a depth of 0.0 Å for S and 0.5 Å for Be", "hse06_gap_eV": 4.08, "r2scan_rvv10_gap_without_spin_orbit_coupling_eV": 3.53, "spin_orbit_coupling_included": false, "bare_ionisation_energy_eV": 7.18, "bare_electron_affinity_eV": 3.1}, "film": {"formula": "HfB2", "space_group": "P6/mmm", "lattice_lengths_A": [3.133, 3.133, 3.475], "face": "(10-11)", "cells_in_the_ending": 1, "outer_planes_before_relaxing": "B, Hf at 0.4 Å, B at 0.7 Å, B at 2.1 Å", "on_the_relaxed_bare_face": "each element's outermost atom lies at a depth of 0.0 Å for B and 0.2 Å for Hf", "note": "The lattice lengths are the unstrained crystal's, and the bare levels the strained film's.", "bare_work_function_eV": 4.25}, "fit": "4 cells of HfB₂(10-11) on 3 of BeS(110), with [1-210] along [1-1-2], in 50.2 Å² and 138 atoms; the film is strained by −4.4% and −4.9% in the plane and +0.9% along its normal", "values": {"electron_barrier_eV": 1.41, "hole_barrier_eV": 2.67, "work_of_separation_J_per_m2": 1.19, "shortest_distance_across_A": 1.93, "interface_dipole_eV": -0.25}, "standard_errors": {}, "definitions": {"electron_barrier_eV": "The substrate's conduction edge less the Fermi level.", "hole_barrier_eV": "The Fermi level less the substrate's valence edge.", "work_of_separation_J_per_m2": "The energy to part the interface into two relaxed slabs, with the film still strained.", "shortest_distance_across_A": "The shortest distance between an atom of the substrate and one of the film.", "interface_dipole_eV": "How far joining raises the film's levels against the substrate's, from where a common vacuum level puts them."}, "search": ["the learned potential PET-MAD, with D3's dispersion, relaxed 32 placings, and has a work of separation of 1.67 J/m² for this one", "BeS ends, before relaxing and in one cell of its face, in BeS, BeS at 1.7 Å", "HfB₂ ends, before relaxing and in one cell of its face, in B, Hf at 0.4 Å, B at 0.7 Å, B at 2.1 Å"], "other_endings": [], "bonding": "shortest distance across 1.93 Å (B–S, the film's atom first); contacts within 1.17 times their covalent radii and 0.7 Å of both atoms' shortest: B–S 2.0 per nm² at 1.93 Å, B–Be 4.0 per nm² at 1.96–1.97 Å, Hf–S 4.0 per nm² at 2.53–2.69 Å, Hf–Be 4.0 per nm² at 2.73–2.87 Å", "structure": {"cell_A": [[3.44, 4.865, 0.0], [-6.88, 4.865, 0.0], [0.0, 0.0, 44.8]], "symbols": "Be S Be S Be S Be S Be S Be S Be S Be S Be S Be S Be S Be S Be S Be S Be S Be S Be S Be S Be S Be S Be S Be S Be S Be S Be S Be S Be S Be S Be S Be S Be S Be S Be S B Hf B B Hf B B Hf B B Hf B B Hf B B Hf B B Hf B B Hf B B Hf B B Hf B B Hf B B Hf B B Hf B B Hf B B Hf B B Hf B B Hf B B Hf B B Hf B B Hf B B Hf B B Hf B B Hf B B Hf B", "substrate_atoms": 66, "positions_from_the_learned_potential_A": [[-3.44, 4.53, 7.65], [-1.72, 8.45, 7.16], [-1.72, 7.3, 8.91], [-3.44, 6.08, 8.97], [-3.44, 4.86, 10.7], [-1.72, 8.51, 10.67], [-1.72, 7.3, 12.39], [-3.44, 6.08, 12.39], [-3.44, 4.86, 14.11], [-1.72, 8.51, 14.11], [-1.72, 7.3, 15.83], [-3.44, 6.08, 15.83], [-3.44, 4.86, 17.55], [-5.16, 3.65, 17.55], [-1.72, 7.3, 19.27], [-3.44, 6.08, 19.27], [-3.44, 4.86, 20.96], [-1.72, 8.5, 21.03], [-1.74, 7.25, 22.71], [-3.46, 6.08, 22.68], [-3.42, 4.95, 24.46], [-1.73, 8.48, 24.52], [-3.44, 9.39, 7.65], [1.72, 3.59, 7.16], [-5.16, 7.3, 8.91], [0.0, 1.22, 8.97], [-3.44, 9.73, 10.7], [1.72, 3.64, 10.67], [-5.16, 7.3, 12.39], [0.0, 1.22, 12.39], [-6.88, 4.86, 14.11], [1.72, 3.65, 14.11], [-5.16, 7.3, 15.83], [0.0, 1.22, 15.83], [-6.88, 4.86, 17.55], [1.72, 3.65, 17.55], [-5.16, 7.3, 19.27], [0.0, 1.22, 19.27], [-6.87, 4.87, 20.98], [1.72, 3.68, 20.96], [-5.13, 7.28, 22.58], [0.01, 1.26, 22.68], [-0.47, 0.53, 24.58], [1.92, 3.61, 24.27], [-0.0, 4.53, 7.65], [-1.72, 3.59, 7.16], [-1.72, 2.43, 8.91], [0.0, 6.08, 8.97], [0.0, 4.86, 10.7], [-1.72, 3.64, 10.67], [-1.72, 2.43, 12.39], [0.0, 6.08, 12.39], [0.0, 4.86, 14.11], [-1.72, 3.65, 14.11], [-1.72, 2.43, 15.83], [0.0, 6.08, 15.83], [0.0, 4.86, 17.55], [-1.72, 3.65, 17.55], [-1.72, 2.43, 19.27], [0.0, 6.08, 19.27], [-0.01, 4.88, 20.98], [-1.72, 3.67, 20.93], [-1.71, 2.43, 22.57], [0.03, 6.09, 22.77], [0.12, 4.66, 24.36], [-1.74, 3.73, 24.16], [-0.4, 1.54, 37.64], [-3.24, 9.03, 37.36], [1.7, 5.53, 37.09], [0.8, 6.16, 35.56], [-0.28, 1.46, 35.19], [-3.09, 8.91, 34.88], [2.92, 4.66, 33.41], [0.98, 6.03, 33.06], [-0.09, 1.32, 32.7], [-0.96, 1.93, 31.26], [3.13, 4.52, 30.91], [1.19, 5.89, 30.55], [-5.7, 5.28, 29.1], [-0.75, 1.78, 28.74], [-3.56, 9.22, 28.39], [2.43, 4.98, 26.96], [-5.51, 5.18, 26.64], [-0.53, 1.6, 26.24], [-2.98, 5.19, 37.64], [-2.38, 2.94, 37.36], [-4.32, 4.31, 37.09], [-5.22, 4.95, 35.56], [-2.86, 5.11, 35.19], [-2.23, 2.83, 34.88], [-3.1, 3.45, 33.41], [-5.04, 4.82, 33.06], [-2.67, 4.97, 32.7], [-3.54, 5.58, 31.26], [-2.89, 3.3, 30.91], [-4.83, 4.67, 30.55], [-1.4, 4.07, 29.11], [-3.33, 5.45, 28.76], [-2.69, 3.16, 28.41], [-3.56, 3.79, 27.0], [-1.24, 3.94, 26.6], [-3.19, 5.35, 26.35], [1.32, 3.97, 37.64], [-4.96, 6.59, 37.36], [-0.02, 3.09, 37.09], [-0.92, 3.73, 35.56], [1.44, 3.89, 35.19], [-4.81, 6.48, 34.88], [1.2, 2.23, 33.41], [-0.74, 3.6, 33.06], [1.63, 3.75, 32.7], [0.76, 4.37, 31.26], [1.41, 2.08, 30.91], [-0.53, 3.45, 30.55], [-3.98, 7.71, 29.1], [0.96, 4.22, 28.78], [-5.27, 6.82, 28.4], [0.7, 2.57, 26.94], [-3.82, 7.6, 26.52], [1.08, 4.11, 26.25], [-1.26, 7.62, 37.64], [-0.66, 5.38, 37.36], [-2.6, 6.74, 37.09], [-3.5, 7.38, 35.56], [-1.14, 7.54, 35.19], [-0.51, 5.26, 34.88], [-1.38, 5.88, 33.41], [-3.32, 7.25, 33.06], [-0.95, 7.4, 32.7], [-1.82, 8.01, 31.26], [-1.17, 5.74, 30.91], [-3.11, 7.1, 30.55], [0.32, 6.5, 29.11], [-1.62, 7.88, 28.76], [-0.97, 5.6, 28.39], [-1.84, 6.22, 26.89], [0.54, 6.38, 26.62], [-1.36, 7.74, 26.27]], "relaxed_positions_A": [[-3.44, 4.53, 7.65], [-1.72, 8.45, 7.16], [-1.72, 7.3, 8.91], [-3.44, 6.08, 8.97], [-3.44, 4.86, 10.7], [-1.72, 8.51, 10.67], [-1.72, 7.3, 12.39], [-3.44, 6.08, 12.39], [-3.44, 4.86, 14.11], [-1.72, 8.51, 14.11], [-1.72, 7.3, 15.83], [-3.44, 6.08, 15.83], [-3.44, 4.86, 17.55], [-5.16, 3.65, 17.55], [-1.72, 7.3, 19.27], [-3.44, 6.08, 19.27], [-3.44, 4.85, 20.98], [-1.72, 8.49, 21.03], [-1.73, 7.22, 22.73], [-3.46, 6.05, 22.68], [-3.43, 4.93, 24.48], [-1.75, 8.43, 24.57], [-3.44, 9.39, 7.65], [1.72, 3.59, 7.16], [-5.16, 7.3, 8.91], [0.0, 1.22, 8.97], [-3.44, 9.73, 10.7], [1.72, 3.64, 10.67], [-5.16, 7.3, 12.39], [0.0, 1.22, 12.39], [-6.88, 4.86, 14.11], [1.72, 3.65, 14.11], [-5.16, 7.3, 15.83], [0.0, 1.22, 15.83], [-6.88, 4.86, 17.55], [1.72, 3.65, 17.55], [-5.16, 7.3, 19.27], [0.0, 1.22, 19.27], [-6.87, 4.87, 21.0], [1.73, 3.68, 20.93], [-5.1, 7.3, 22.58], [0.03, 1.29, 22.68], [-0.47, 0.58, 24.58], [1.93, 3.64, 24.22], [-0.0, 4.53, 7.65], [-1.72, 3.59, 7.16], [-1.72, 2.43, 8.91], [0.0, 6.08, 8.97], [0.0, 4.86, 10.7], [-1.72, 3.64, 10.67], [-1.72, 2.43, 12.39], [0.0, 6.08, 12.39], [0.0, 4.86, 14.11], [-1.72, 3.65, 14.11], [-1.72, 2.43, 15.83], [0.0, 6.08, 15.83], [0.0, 4.86, 17.55], [-1.72, 3.65, 17.55], [-1.72, 2.43, 19.27], [0.0, 6.08, 19.27], [0.0, 4.89, 21.01], [-1.71, 3.67, 20.93], [-1.71, 2.45, 22.6], [0.05, 6.09, 22.78], [0.16, 4.65, 24.41], [-1.72, 3.77, 24.16], [-0.4, 1.52, 37.72], [-3.24, 9.01, 37.43], [1.71, 5.51, 37.17], [0.8, 6.14, 35.64], [-0.28, 1.44, 35.27], [-3.08, 8.89, 34.95], [2.92, 4.64, 33.49], [0.98, 6.01, 33.14], [-0.09, 1.3, 32.78], [-0.96, 1.91, 31.34], [3.12, 4.5, 30.97], [1.18, 5.87, 30.62], [-5.71, 5.28, 29.14], [-0.76, 1.77, 28.78], [-3.57, 9.21, 28.43], [2.41, 4.97, 27.03], [-5.52, 5.16, 26.65], [-0.55, 1.58, 26.27], [-2.98, 5.17, 37.72], [-2.38, 2.93, 37.43], [-4.31, 4.29, 37.17], [-5.22, 4.93, 35.64], [-2.86, 5.09, 35.27], [-2.23, 2.81, 34.95], [-3.1, 3.43, 33.49], [-5.04, 4.8, 33.14], [-2.67, 4.95, 32.78], [-3.54, 5.56, 31.34], [-2.9, 3.29, 30.97], [-4.84, 4.66, 30.61], [-1.41, 4.06, 29.17], [-3.35, 5.44, 28.82], [-2.71, 3.16, 28.46], [-3.57, 3.78, 27.05], [-1.25, 3.92, 26.63], [-3.2, 5.33, 26.4], [1.32, 3.95, 37.72], [-4.96, 6.57, 37.43], [-0.01, 3.07, 37.17], [-0.92, 3.71, 35.64], [1.44, 3.87, 35.27], [-4.8, 6.46, 34.95], [1.2, 2.21, 33.49], [-0.74, 3.58, 33.14], [1.63, 3.73, 32.78], [0.76, 4.35, 31.34], [1.4, 2.07, 30.97], [-0.54, 3.44, 30.62], [-3.98, 7.7, 29.15], [0.94, 4.21, 28.84], [-5.28, 6.81, 28.43], [0.7, 2.56, 26.99], [-3.84, 7.59, 26.49], [1.07, 4.12, 26.37], [-1.26, 7.6, 37.72], [-0.66, 5.36, 37.43], [-2.59, 6.72, 37.17], [-3.5, 7.36, 35.64], [-1.14, 7.52, 35.27], [-0.51, 5.24, 34.95], [-1.38, 5.86, 33.49], [-3.32, 7.23, 33.14], [-0.95, 7.38, 32.78], [-1.82, 8.0, 31.34], [-1.18, 5.72, 30.98], [-3.12, 7.09, 30.62], [0.31, 6.49, 29.16], [-1.63, 7.87, 28.81], [-0.99, 5.59, 28.43], [-1.86, 6.21, 26.94], [0.52, 6.36, 26.69], [-1.36, 7.72, 26.32]], "largest_force_eV_per_A": 0.025}, "run_times": ["structure search with the learned potential PET-MAD and D3 (138 atoms): 287 s on 16 vCPUs (AMD EPYC).", "r²SCAN+rVV10 potentials and edges of a bulk crystal in our DFT code (2 atoms): 4 s on 16 vCPUs (AMD EPYC).", "HSE06 band edges of a bulk crystal in our DFT code (2 atoms): 6 s on 16 vCPUs (AMD EPYC).", "r²SCAN+rVV10 relaxation of a slab in our DFT code, 3 runs (66 to 138 atoms): 42 to 282 s each on 16 vCPUs (AMD EPYC).", "r²SCAN+rVV10 single point of a slab in our DFT code, 3 runs (66 to 138 atoms): 60 to 276 s each on 16 vCPUs (AMD EPYC)."]}